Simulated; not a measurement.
{"material": "P-43m Cu₃TaS₄(110) on Fd-3m Ge(110)", "family": "junctions of semiconductors and insulators", "design": {"substrate": "Ge", "film": "Cu3TaS4", "fit": 1}, "method": "One abrupt interface between two stoichiometric slabs in vacuum, at 0 K, with the film strained to the substrate. Indices are on the axes of each space group's standard setting. Each crystal was relaxed beforehand in r²SCAN+rVV10 in VASP. The learned potential PET-MAD ranked its faces and endings, and with D3 chose the arrangement, and but for magnetic metals and some other magnets set the film's thinning and inner displacements and each slab's far face, which DFT holds as they are. r²SCAN+rVV10 in our DFT code (PAW, 480 eV, dipole correction) relaxed up to 6 Å on each side of the interface, and the same atoms of each slab alone, for up to three pairs of endings. The values are those of the pair with the highest work of separation less the cost of its two cuts, which is the potential's less what the bare slabs gain in DFT. That pair's bare film is then compared, by its shape, with a table, made once beforehand, of the substrates that this library's calculations relaxed for the same cut of its face. Here the most like of them lies clearly above the lowest in a cell that tiles this one, of those with no more paired anions. So the film is also started from that lowest slab, strained to fit, and relaxed and run in the same way as the search's. It ends 0.16 J/m² lower, so the work of separation, the film's bare levels and the dipole are that film's. The field that carries the film's band edges to the interface in the joined cell is still fitted with the search's own film. Band edges are those of the unstrained bulk crystals in HSE06, plus any spin–orbit shift, lined up by the atoms' potentials in each slab's middle, and followed to the interface along any field there. The spin–orbit shifts of Ge and Cu₃TaS₄ are from r²SCAN in VASP.", "check_against_measurements": {"summary": "The valence offsets were compared with published measurements on 103 pairs, whatever face was measured, and the conduction offsets on 40, many of them derived from measured gaps. They were 0.91 and 0.93 eV off (root mean square). Half of the valence offsets were within 0.38 eV, but 19 missed by over 1 eV, and the worst by 3.9 eV. Sorted afterwards, those with a face that is said to be made neutral by a partly filled plane, or with a warning of a field, did no better than predicting no change, and those with a gap of over 6 eV were about 1.2 eV off. The work and the dipole are unchecked. About a fifth of the library was added after this comparison: most of its magnets, ordered alloys and semimetals, every crystal of over 24 atoms, and those with Pr, Nd or a noble gas.", "properties": {"valence offset": {"bar": "missed, with a mean error in a change of 0.92 eV, against a bar of 0.35 and 1.76 for predicting no change", "least_change_taken_as_resolved": "0.95 eV"}, "conduction offset": {"bar": "missed, with a mean error in a change of 0.70 eV, against a bar of 0.35 and 1.42 for predicting no change", "least_change_taken_as_resolved": "0.95 eV"}}}, "known_limit": "Our DFT code often warns that a k-mesh, which is shifted off Γ, lacks the crystal's symmetry. For 107 bulk crystals with that warning, the HSE06 gaps were within 0.1 eV of VASP's. Its effect on the slabs is untested.", "warnings": ["Nothing tests how far the two crystals would react in time, or whether this interface could be grown. Other faces, endings or oxygen contents can give very different values."], "caution": "Some of these results are doubtful; see the notes after them.", "substrate": {"formula": "Ge", "space_group": "Fd-3m", "lattice_lengths_A": [5.658, 5.658, 5.658], "face": "(110)", "cells_in_the_ending": 1, "outer_planes_before_relaxing": "Ge₂, Ge₂ at 2.0 Å", "hse06_gap_eV": 0.67, "r2scan_rvv10_gap_without_spin_orbit_coupling_eV": 0.44, "spin_orbit_coupling_included": true, "bare_ionisation_energy_eV": 4.75, "bare_electron_affinity_eV": 4.08}, "film": {"formula": "Cu3TaS4", "space_group": "P-43m", "lattice_lengths_A": [5.448, 5.448, 5.448], "face": "(110)", "cells_in_the_ending": 1, "outer_planes_before_relaxing": "CuS, CuTaS₂ at 1.9 Å (the cut goes through a plane of Cu₂S₂, and leaves it partly filled, with CuS)", "on_the_relaxed_bare_face": "each element's outermost atom lies at a depth of 0.0 Å for S, 1.7 Å for Ta and 1.8 Å for Cu", "note": "The lattice lengths are the unstrained crystal's, and the bare levels the strained film's.", "hse06_gap_eV": 2.85, "r2scan_rvv10_gap_without_spin_orbit_coupling_eV": 2.06, "spin_orbit_coupling_included": true, "bare_ionisation_energy_eV": 7.59, "bare_electron_affinity_eV": 4.75}, "fit": "1 cell of Cu₃TaS₄(110) on 2 of Ge(110), with [001] along [001], in 45.3 Å² and 88 atoms; the film is strained by +3.9% and +3.9% in the plane and −2.4% along its normal", "values": {"valence_offset_eV": -1.56, "conduction_offset_eV": 0.61, "work_of_separation_J_per_m2": 0.72, "shortest_distance_across_A": 2.35, "interface_dipole_eV": 1.28, "alignment": "straddling (type I), with the lower conduction edge in Ge and the higher valence edge in Ge"}, "standard_errors": {}, "definitions": {"valence_offset_eV": "The film's valence edge less the substrate's.", "conduction_offset_eV": "The film's conduction edge less the substrate's.", "work_of_separation_J_per_m2": "The energy to part the interface into two relaxed slabs, with the film still strained.", "shortest_distance_across_A": "The shortest distance between an atom of the substrate and one of the film.", "interface_dipole_eV": "How far joining raises the film's levels against the substrate's, from where a common vacuum level puts them."}, "search": ["the learned potential PET-MAD, with D3's dispersion, relaxed 32 placings, and has a work of separation of 1.01 J/m² for this one, against its own bare slabs", "Ge ends, before relaxing and in one cell of its face, in Ge₂, Ge₂ at 2.0 Å", "Cu₃TaS₄ ends, before relaxing and in one cell of its face, in CuS, CuTaS₂ at 1.9 Å (the cut goes through a plane of Cu₂S₂, and leaves it partly filled, with CuS)", "the far face of Ge, away from the interface, is capped with hydrogen, which the count of atoms includes"], "other_endings": [], "bonding": "shortest distance across 2.35 Å (Cu–Ge, the film's atom first); contacts within 1.17 times their covalent radii and 0.7 Å of both atoms' shortest: Cu–Ge 4.4 per nm² at 2.35–2.61 Å, S–Ge 2.2 per nm² at 2.58 Å", "structure": {"cell_A": [[0.0, 5.658, 0.0], [-8.002, 0.0, 0.0], [0.0, 0.0, 56.0]], "symbols": "Ge Ge Ge Ge Ge Ge Ge Ge Ge Ge Ge Ge Ge Ge Ge Ge Ge Ge Ge Ge Ge Ge H H Ge Ge Ge Ge Ge Ge Ge Ge Ge Ge Ge Ge Ge Ge Ge Ge Ge Ge Ge Ge Ge Ge H H Cu S Cu Ta S S S Cu Cu S Cu Ta S S S Cu Cu S Cu Ta S S S Cu Cu S Cu Ta S S S Cu Cu S Cu Ta S S S Cu", "substrate_atoms": 48, "positions_from_the_learned_potential_A": [[-2.0, 4.23, 8.43], [-4.0, 2.85, 8.43], [-4.0, 1.42, 10.4], [-2.0, 0.0, 10.41], [-2.0, 4.25, 12.41], [-4.0, 2.83, 12.41], [-4.0, 1.41, 14.41], [-2.0, 5.66, 14.41], [-2.0, 4.24, 16.41], [-4.0, 2.83, 16.41], [-4.0, 1.41, 18.41], [-2.0, 0.0, 18.41], [-2.0, 4.24, 20.41], [-4.0, 2.83, 20.41], [-4.0, 1.41, 22.41], [-2.0, 5.66, 22.41], [-1.99, 4.26, 24.44], [-3.99, 2.82, 24.43], [-4.0, 1.3, 26.39], [-1.94, 5.64, 26.49], [-1.85, 4.38, 28.62], [-3.87, 3.11, 27.97], [-2.0, 5.14, 7.19], [-3.99, 1.94, 7.19], [-6.0, 4.23, 8.43], [-8.0, 2.85, 8.43], [-8.0, 1.42, 10.4], [-6.0, 0.0, 10.41], [-6.0, 4.25, 12.41], [-8.0, 2.83, 12.41], [0.0, 1.41, 14.41], [-6.0, 5.66, 14.41], [-6.0, 4.24, 16.41], [0.0, 2.83, 16.41], [0.0, 1.41, 18.41], [-6.0, 0.0, 18.41], [-6.0, 4.24, 20.41], [0.0, 2.83, 20.41], [0.0, 1.41, 22.41], [-6.0, 5.66, 22.41], [-6.01, 4.24, 24.41], [-0.01, 2.83, 24.41], [-0.03, 1.57, 26.51], [-6.1, 0.05, 26.38], [-6.11, 4.1, 28.26], [-0.06, 2.6, 28.82], [-6.0, 5.14, 7.19], [-7.99, 1.94, 7.19], [-3.54, 4.56, 48.39], [-5.33, 0.11, 48.81], [-5.62, 1.47, 46.93], [-5.69, 4.3, 47.03], [-3.76, 2.95, 46.89], [-7.49, 2.9, 47.0], [-5.74, 5.61, 45.13], [-7.71, 4.26, 45.13], [-3.74, 4.38, 45.06], [-1.7, 5.63, 45.09], [-1.69, 1.45, 43.24], [-1.69, 4.27, 43.23], [-7.82, 2.93, 43.23], [-3.56, 2.92, 43.23], [-1.68, 5.63, 41.37], [-3.69, 4.31, 41.35], [-7.68, 4.32, 41.35], [-5.68, 5.62, 41.34], [-5.69, 1.45, 39.48], [-5.69, 4.27, 39.47], [-3.82, 2.93, 39.47], [-7.56, 2.92, 39.48], [-5.68, 5.63, 37.61], [-7.69, 4.31, 37.59], [-3.68, 4.32, 37.59], [-1.68, 5.62, 37.58], [-1.69, 1.45, 35.72], [-1.69, 4.27, 35.71], [-7.82, 2.93, 35.71], [-3.56, 2.92, 35.72], [-1.69, 5.63, 33.85], [-3.71, 4.33, 33.86], [-7.68, 4.32, 33.84], [-5.69, 5.61, 33.81], [-5.7, 1.52, 32.16], [-5.7, 4.29, 31.93], [-3.82, 2.94, 31.97], [-7.52, 2.93, 31.99], [-5.53, 0.05, 30.06], [-3.65, 4.31, 30.15]], "relaxed_positions_A": [[-2.0, 4.23, 8.43], [-4.0, 2.85, 8.43], [-4.0, 1.42, 10.4], [-2.0, 0.0, 10.41], [-2.0, 4.25, 12.41], [-4.0, 2.83, 12.41], [-4.0, 1.41, 14.41], [-2.0, 5.66, 14.41], [-2.0, 4.24, 16.41], [-4.0, 2.83, 16.41], [-4.0, 1.41, 18.41], [-2.0, 0.0, 18.41], [-2.0, 4.24, 20.41], [-4.0, 2.83, 20.41], [-4.0, 1.41, 22.41], [-2.0, 5.66, 22.41], [-1.99, 4.26, 24.44], [-4.0, 2.84, 24.41], [-4.01, 1.32, 26.4], [-1.96, 5.63, 26.48], [-1.81, 4.37, 28.66], [-3.85, 3.15, 27.98], [-2.0, 5.14, 7.19], [-3.99, 1.94, 7.19], [-6.0, 4.23, 8.43], [-8.0, 2.85, 8.43], [-8.0, 1.42, 10.4], [-6.0, 0.0, 10.41], [-6.0, 4.25, 12.41], [-8.0, 2.83, 12.41], [0.0, 1.41, 14.41], [-6.0, 5.66, 14.41], [-6.0, 4.24, 16.41], [0.0, 2.83, 16.41], [0.0, 1.41, 18.41], [-6.0, 0.0, 18.41], [-6.0, 4.24, 20.41], [0.0, 2.83, 20.41], [0.0, 1.41, 22.41], [-6.0, 5.66, 22.41], [-6.02, 4.23, 24.41], [-0.01, 2.81, 24.41], [-0.03, 1.54, 26.52], [-6.1, 0.03, 26.38], [-6.13, 4.04, 28.25], [-0.09, 2.53, 28.83], [-6.0, 5.14, 7.19], [-7.99, 1.94, 7.19], [-3.55, 4.62, 48.38], [-5.34, 0.18, 48.8], [-5.63, 1.53, 46.91], [-5.69, 4.36, 47.02], [-3.76, 3.01, 46.87], [-7.49, 2.96, 46.99], [-5.75, 5.67, 45.12], [-7.71, 4.32, 45.12], [-3.75, 4.44, 45.04], [-1.7, 5.69, 45.08], [-1.7, 1.51, 43.22], [-1.7, 4.33, 43.22], [-7.82, 2.99, 43.22], [-3.57, 2.98, 43.22], [-1.69, 5.69, 41.35], [-3.69, 4.38, 41.34], [-7.69, 4.38, 41.34], [-5.69, 5.69, 41.32], [-5.7, 1.51, 39.46], [-5.7, 4.33, 39.46], [-3.82, 2.99, 39.46], [-7.57, 2.98, 39.46], [-5.69, 5.69, 37.59], [-7.69, 4.38, 37.58], [-3.69, 4.38, 37.58], [-1.69, 5.69, 37.56], [-1.7, 1.51, 35.7], [-1.7, 4.33, 35.7], [-7.82, 2.99, 35.7], [-3.57, 2.98, 35.7], [-1.69, 5.69, 33.83], [-3.71, 4.39, 33.82], [-7.68, 4.36, 33.82], [-5.69, 5.68, 33.79], [-5.69, 1.56, 32.08], [-5.71, 4.35, 31.9], [-3.8, 3.01, 31.95], [-7.52, 2.97, 31.99], [-5.48, 0.11, 30.06], [-3.57, 4.47, 30.21]], "largest_force_eV_per_A": 0.017}, "notes_on_the_results": {"warnings": ["Alone, the slab of Ge has states deep in its gap, as a face that isn't fully reconstructed does. Its bare levels, the dipole and the work may therefore be far from a real surface's, and so may the line-up where the crystals hardly bond.", "In the slab of Cu₃TaS₄, the elements' potentials have shifted from the bulk's by amounts that differ by 0.32 eV, and their mean places its edges.", "Cu₃TaS₄'s bare levels, and so the dipole, are those of its partly filled plane, and may be far from a real surface's. So may the line-up, where the crystals hardly bond.", "Alone, the slab of Cu₃TaS₄ has rearranged, moving an atom of Cu by 3.9 Å. Its bare levels are that slab's, and the work is measured against it.", "The joined cell is the search's own, and wasn't started again from the lower bare film, so it may not be the lowest. A lower one would have a higher work, and could have another line-up and dipole.", "The comparison with measurements had each search's own bare slabs and joined cell, so it doesn't test a work that is found this way."]}, "run_times": ["structure search with the learned potential PET-MAD and D3 (88 atoms): 144 s on 16 vCPUs (AMD EPYC).", "r²SCAN+rVV10 potentials and edges of a bulk crystal in our DFT code, 2 runs (2 to 8 atoms): 3 to 9 s each on 16 vCPUs (AMD EPYC).", "HSE06 band edges of a bulk crystal in our DFT code, 2 runs (2 to 8 atoms): 4 to 15 s each on 16 vCPUs (AMD EPYC).", "r²SCAN+rVV10 relaxation of a slab in our DFT code, 3 runs (40 to 88 atoms): 79 to 204 s each on 16 vCPUs (AMD EPYC, Intel Xeon).", "r²SCAN+rVV10 single point of a slab in our DFT code, 3 runs (40 to 88 atoms): 25 to 127 s each on 16 vCPUs (AMD EPYC).", "r²SCAN+rVV10 relaxation of the film that starts from the table's slab in our DFT code (40 atoms): 125 s on 16 vCPUs (Intel Xeon).", "r²SCAN+rVV10 single point of the film that starts from the table's slab in our DFT code (40 atoms): 37 s on 16 vCPUs (Intel Xeon).", "HSE06 band edges of Ge, at listed points and over the zone, in our DFT code (2 atoms): 8 s on 16 vCPUs (AMD EPYC).", "HSE06 band edges of Cu₃TaS₄, at listed points and over the zone, in our DFT code (8 atoms): 20 s on 16 vCPUs (AMD EPYC)."]}